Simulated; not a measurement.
{"reaction": "Al(CH3CH(CH3)O)(CH3)2 + SiH3N(CH3)2 → Al(N(CH3)2)(CH3)2 + SiH3OCH(CH3)2", "what": "Exchange of ligands in the gas: CH3CH(CH3)O on Al changes places with N(CH3)2 on the Si of SiH3N(CH3)2.", "abbreviations": {"CH3CH(CH3)O": "isopropoxide"}, "about": "One reaction of two uncharged molecules in the gas. The first is a precursor for atomic layer or chemical vapour deposition, a fragment of one or the product of its earlier exchanges, and the other a co-reactant, etchant, by-product or radical that it may meet. Such reactions run where doses overlap, and are only analogues of those on a surface. The reaction was listed by rule, so the same pair may react faster in another way, and its molecules may never have been made. Each is taken as a monomer, though some, such as BH3 and many of Al's, dimerise. Formulas show which atoms are joined, and no multiple bonds.", "method": {"program": "PySCF 2.15.1, in Gaussian basis sets with density fitting. Elements beyond Kr have scalar-relativistic core potentials, and lighter ones no relativity.", "search": "The learned potential OrbMol-v2 searched each molecule's shapes, conformers and spins. It sought the path from random guesses with the bonds half made, and by drawing the free molecules together, and followed each saddle down on both sides. Isomers of one complex are taken to interconvert freely.", "structures": "The lowest few forms of each molecule and the lowest path's saddles were relaxed in ωB97X-D3(BJ), in def2-TZVP with def2-SVP on C and H. So were that path's intermediates, and the reactants' complex and the deepest one where the potential binds them by over 34 kJ/mol, in one whole spin. That functional also gave the harmonic vibrations (by finite differences), the dipoles, the Mayer bond orders and the Hirshfeld charges, whose free atoms are spherical, spin-restricted Hartree–Fock ones.", "energies": "Single points on those structures in def2-TZVPD, with no counterpoise correction. ωB97M-V is the main method, and each molecule has the spin that is lowest in it. Open shells are unrestricted, and so is a singlet saddle, pair's complex or molecule with a partly filled d shell, where ωB97X-D3(BJ) finds that lower. Those states were tested for stability only in that functional, from which the others start. The d⁰ molecules of Cr, Ru and Os were tested too, unless a doubt says otherwise, but are taken as open shells only where all four functionals prefer that by 8 kJ/mol or more, since exact exchange favours it. Other singlet molecules are restricted and untested. r²SCAN has no exact exchange, and usually puts barriers too low. Spin–orbit coupling is left out, but for the levels of free O, OH and halogen atoms, which are from separate first-order PBE0 runs in our DFT code.", "CCSD(T)": "On restricted Hartree–Fock orbitals with a frozen core, in def2-TZVPP, plus MP2's change on going to def2-QZVPP. It isn't extrapolated to a complete basis. Transition metals' outer s and p shells, and the d shells of Ga to Br and In to I, are correlated in these valence bases with no counterpoise correction, which overbinds their saddles and complexes (by up to 26 kJ/mol, or 39%, in a few tests in MP2).", "thermal_terms": "Ideal gases at 1 bar, of rigid rotors with unscaled harmonic vibrations, each in one conformer. The entropy of modes under about 100 cm⁻¹ is damped by Grimme's formula. All the methods share these terms.", "rates": "Transition-state theory from the free reactants over each saddle, with Eckart's tunnelling. That is in series with their meeting, as hard spheres 5 Å across, and with the products' parting, by detailed balance with such a meeting (or for a single product, with its falling apart at kT/h). They're forward rates, in the limit of high pressure, with any complex in a steady state. An error of 10 kJ/mol changes one eightfold at 300 °C. The shared entropies' error can be tenfold too, and isn't in the spread."}, "known_errors": ["Against measurements on small molecules, ωB97M-V missed three of our five marks. Its reaction enthalpies are off by 7 kJ/mol on average (8%) in 27 cases with no transition metal, which passed, and by 20 (24%) in 14 with one, which missed. Its 16 rates of abstraction are off threefold on average, which passed. Its 12 other rates are off twentyfold, and their changes between like cases by 106%, which missed. The worst are its only two of transition metals: Ti(NMe2)4 with NH3 is ten million times too slow, for no known reason, and Fe(CO)4 with H2, which changes spin, 20,000 times too fast. Its 20 activation energies are off by 7 kJ/mol (42%), which missed. In that order CCSD(T), which lacks that Ti case, is off by 6%, 16%, elevenfold, eightfold and 21%. Four more cases have no calculated rate. Nearly all the rates are of silanes and germanes, and none is of Mo, W, Ru, Rh or Ir, nor of an exchange between centres, a silylation, an addition to an oxo or a transfer of O.", "In 47 random cases with a rate, most of them small, a separate search from other random starts gave one over ten times higher in 1 (2%), by 300,000 times, and over ten times lower in 2.", "DFT refines only the potential's lowest saddle for a stage, unless that fails. "], "molecules": {"Al(CH3CH(CH3)O)(CH3)2": {"spin": "singlet", "reacting_bonds": ["Al–O 1.70 Å, order 1.14"], "charges_e": ["Al +0.61"], "dipole_D": 0.99, "symmetry_number": 1}, "SiH3N(CH3)2": {"spin": "singlet", "reacting_bonds": ["Si–N 1.72 Å, order 1.11"], "charges_e": ["Si +0.34"], "dipole_D": 1.06, "symmetry_number": 1}, "Al(N(CH3)2)(CH3)2": {"spin": "singlet", "reacting_bonds": ["Al–N 1.78 Å, order 1.14"], "charges_e": ["Al +0.57"], "dipole_D": 0.17, "symmetry_number": 2}, "SiH3OCH(CH3)2": {"spin": "singlet", "reacting_bonds": ["Si–O 1.64 Å, order 1.13"], "charges_e": ["Si +0.37"], "dipole_D": 1.33, "symmetry_number": 1}}, "reaction_enthalpy_at_298_K_kJ_mol": {"ωB97M-V": 6.0, "PW6B95-D3(BJ)": 5.4, "PBE0-D3(BJ)": 6.4, "r²SCAN-D4": 4.9, "CCSD(T)": 4.2, "range": "2.2 kJ/mol, of values near zero", "signs": "agree"}, "of_which_zero_point_kJ_mol": 1.2, "reaction_entropy_at_298_K_J_mol_K": -16.1, "ωB97M-V_reaction_free_energy_at_1_bar_kJ_mol": {"100 °C": 11.7, "200 °C": 12.9, "300 °C": 14.1, "400 °C": 15.2}, "paths": [{"whole_spin": "singlet", "tries": 80, "path": "The lowest found. A lower one may exist.", "stages": [{"no_barrier": "On the potential the free products can fall together into the reactants' complex with no barrier. ωB97X-D3(BJ) single points at 24 places on that approach, from +4 to -136 kJ/mol over those molecules in their lowest spins, show none over 4 kJ/mol, though one between two of them wouldn't show, and that functional and basis tend to bind more than ωB97M-V does."}], "lowest_complexes_found": [{"what": "the reactants' complex", "enthalpy_over_the_free_reactants_at_298_K_kJ_mol": {"ωB97M-V": -109.2, "PW6B95-D3(BJ)": -106.7, "PBE0-D3(BJ)": -108.4, "r²SCAN-D4": -108.0, "range": "2.5 kJ/mol, 2% of their mean size", "signs": "agree"}, "entropy_at_298_K_J_mol_K": -222.3, "parting": ["Al–O 1.80 Å, order 0.70", "Si–N 1.86 Å, order 0.78"], "forming": ["Al–N 1.98 Å, order 0.57", "Si–O 2.00 Å, order 0.46"], "charge_on_the_first_reactants_atoms_e": -0.06}]}], "rates": {"no_saddle": "The methods enter only by the reaction's free energy, so their agreement says nothing of the rate's error.", "°C": [100, 200, 300, 400], "log10_rate_constant_cm3_per_molecule_and_s": {"ωB97M-V": [-11.1, -10.9, -10.7, -10.6], "PW6B95-D3(BJ)": [-11.1, -10.8, -10.7, -10.5], "PBE0-D3(BJ)": [-11.2, -10.9, -10.7, -10.6], "r²SCAN-D4": [-11.0, -10.8, -10.6, -10.5], "CCSD(T)": [-10.9, -10.7, -10.6, -10.4], "range": [0.3, 0.2, 0.1, 0.2]}, "ωB97M-V_log10_chance_per_collision": [-1.7, -1.5, -1.3, -1.2], "ωB97M-V_limited_at_300_°C_by": "the products' parting, so this is only a ceiling, and the need to line up can make the real rate far lower"}, "run_times": ["search over shapes, conformers and spins, with the learned potential OrbMol-v2, 4 runs (13 to 20 atoms): 20 to 70 s each on 4 vCPUs (AMD EPYC).", "ωB97X-D3(BJ) relaxations and vibrations, and single points in four functionals, in PySCF, 3 runs (15 to 20 atoms): 421 to 726 s each on 8 vCPUs (AMD EPYC, Intel Xeon).", "ωB97X-D3(BJ) relaxations and vibrations, and single points in four functionals, in PySCF (13 atoms): 245 s on 4 vCPUs (AMD EPYC).", "search for a reaction's path, with the learned potential OrbMol-v2 (33 atoms): 1,472 s on 16 vCPUs (AMD EPYC).", "ωB97X-D3(BJ) single points along a path, in PySCF (33 atoms): 372 s on 16 vCPUs (AMD EPYC).", "ωB97X-D3(BJ) relaxation of a complex, its vibrations, and single points in four functionals, in PySCF (33 atoms): 2,675 s on 16 vCPUs (AMD EPYC).", "CCSD(T) in a triple-zeta basis, and MP2 in that and a quadruple-zeta one, in PySCF, 3 runs (15 to 20 atoms): 657 to 2,099 s each on 16 vCPUs (AMD EPYC, Intel Xeon).", "CCSD(T) in a triple-zeta basis, and MP2 in that and a quadruple-zeta one, in PySCF (13 atoms): 349 s on 8 vCPUs (AMD EPYC)."]}